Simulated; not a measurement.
{"property": "local vibrational modes of a defect", "host": "hexagonal La₂O₃", "formula": "La2O3", "defect": "Zr on a site of La paired with an interstitial H", "symbol": "Zr_La–H_i", "charge": "0", "space_group_of_the_host": "P-3m1", "series": ["Local modes of an interstitial H paired with another defect, in hexagonal La₂O₃", "Local modes of Zr_La–H_i in hexagonal La₂O₃, by charge", "Local modes of Zr_La–H_i(0) across hosts"], "method": "Every value is calculated by DFT, and not measured, in the plane-wave PAW program VASP 6.6.1, and is in the meta-GGA r²SCAN unless it's under another method's name. The cell has 120 sites, on the lattice of r²SCAN in our DFT code, with one mean-value k-point, a cutoff of 500 eV and the PAW files H_GW, La_GW, O_GW_new and Zr_sv_GW. Each run began with a rough one in PBEsol. The form and spin that it starts from were the lowest at this charge in HSE06, in a search of many sites, shapes and spins in our DFT code, on an earlier build, in which this charge is stable for some Fermi levels. That leaves out states whose carrier spreads into the host's bands. Such a search misses a lower form in about 4% of cases. r²SCAN relaxed that start, and moved the light atom (H#1) by ±0.02 Å along three axes. The other force constants began as the perfect supercell's in r²SCAN, with guessed springs for new bonds. Those that a local mode needs were then calculated, by further moves along it, until at least 95% of it lay along calculated moves. That analysis is by our own code. To compare methods, r²SCAN, the screened hybrid HSE06 and the GGAs PBEsol and RPBE were each set to relax the defect in a cell of 70 sites with one k-point, and to move it there along the highest of those modes, up to three (only the highest of a degenerate set), allowing for a small change in their shape. All keep that one lattice. Each method's own would change its values. There is no dispersion term, spin–orbit coupling, temperature or zero-point expansion of the lattice.", "lab_check": "For modes of H, r²SCAN passed a check against 43 measured lines, mostly stretches, in Si, Ge, III–V and II–VI compounds and oxides. Taking the anharmonic fundamental where one is given, it was 3.3% off on average and 12% at worst, and its changes between defects in one host were 15% off, with the right sign in all 61 that were over 3%. Ten of those stretches have only a harmonic value, which was 5% too high on average. With the same anharmonic shifts, HSE06 was about 4% off (mostly too high), PBEsol 6% (mostly too low) and RPBE 3%. Over both H and heavier atoms, 45 isotope shifts were 4.6% off. Most of the measured lines were read in abstracts, reviews and tables, and no mode in a gap of the host's bands was among them.", "known_error": "Most defects' modes in such crystals differ by under 3% between this cell and a smaller one. But among those for which the smaller was given up, as here, they differed by up to 15%, and no cell larger than this one was tried. Harder PAW files at 950 eV changed 115 defects' modes by 0.5% on average and 7% at most. Moving every atom changed three defects' by at most 0.2%. A mode near a band's edge can count as local in one cell and not in another, and one can be missed if it's weakly localised, above all in a gap, or if it lies mostly on a displaced neighbour. Under 1,000 cm⁻¹ HSE06's values, which come from its forces, are now and then rough. ", "definitions": "A local mode here lies outside the perfect crystal's phonon bands (over 1% above their top, or in a gap and 2.5% clear of them), and has at least 30% of its kinetic energy on the light atoms and their neighbours. The defect's other atoms may have modes of their own, which are given apart, and only where they were calculated and lie over 2% above the bands. The point group is that of the atoms within about 3 Å of the defect, to 0.05 Å. Modes that it makes degenerate are given as one, at their mean, since the cell's shape and its k-points can split them, and can lower the point group too. Wavenumbers are harmonic unless they're called anharmonic, and are for each element's commonest isotope. Whether a mode shows in infrared absorption or Raman scattering isn't calculated. A light atom's force constants and own wavenumbers are with every other atom held, along its three principal axes, and aren't lines of a spectrum. Its quartiles are those of the wavenumbers among which its kinetic energy along that axis is shared once all atoms move. Inside the host's bands these are rough, since they rest mostly on the perfect crystal's force constants, and are no sharp lines. A small v is a vacancy.", "notes": ["In the search r²SCAN preferred a somewhat different structure, so in r²SCAN this one may be metastable.", "In its shape's description a list of an atom's neighbours stops at twelve, so more can lie within its range of lengths.", "A smaller cell, of 70 sites, was tried first and given up. A light atom's bond came out 2.5% off the search's."], "structure_in_r²SCAN": {"shape": "One Zr lies on a 7-fold site of La, with 6 O at 2.10 to 2.20 Å. One H lies between the sites, with 6 La at 2.45 to 2.82 Å and 6 O at 2.54 to 2.69 Å. Those two atoms are 4.68 Å apart. Of the host's other atoms, these have drawn together: O–La from 3.68 to 2.61 Å.", "point_group": "C1, but within 0.15 Å of Cs", "atoms_Å": {"H#1": "0.000 0.000 0.000", "La#2": "-1.794 1.062 1.285", "La#3": "0.036 -2.086 1.305", "O#4": "0.152 -2.297 -1.070", "O#5": "-1.919 1.259 -1.103", "O#6": "0.081 2.432 0.840", "O#7": "2.158 -1.131 0.847", "O#8": "-2.219 -1.288 0.578", "La#9": "-1.715 -1.012 -1.760", "O#10": "2.177 1.267 -0.951", "La#11": "2.037 1.180 1.402", "La#12": "2.070 -1.010 -1.611", "La#13": "0.152 2.303 -1.623", "O#14": "-3.740 -2.156 -2.033", "Zr#15": "-3.812 -2.192 1.601", "O#16": "-2.228 -3.086 2.818", "O#17": "-3.800 -0.360 2.784", "O#18": "-3.804 -4.085 0.625", "O#19": "-5.439 -1.250 0.611", "O#20": "-5.402 -3.099 2.825"}, "largest_force_left_eV/Å": 0.004}, "electrons_in_r²SCAN": {"net_spin_μB": 0, "least_gap_within_one_spin_at_the_k_point_eV": 3.77, "energies_of_other_net_spins_above_it_unrelaxed_with_70_sites_and_one_k_point_eV": {"2 μB": 4.07}}, "top_of_the_host's_phonon_bands_in_r²SCAN": "552 cm⁻¹, from the force constants of a perfect cell of 120 sites. Those lack the long-range field of the longest longitudinal optical waves, which may lie higher, or in a gap. Without that field a gap among the optical bands can also close, and a mode in it then isn't listed.", "local_modes": [{"r²SCAN_wavenumber_cm⁻¹": 1073, "degeneracy": 1, "lies": "94% above the host's phonon bands", "shares_of_its_kinetic_energy": {"H#1": 0.97}, "moves_for_a_longest_of_1": {"H#1": "-0.51 0.86 0.01"}, "changes_of_bonds_with_those_moves": {"H#1–La#2": -0.75, "H#1–La#3": 0.73, "H#1–O#4": 0.84, "H#1–O#5": -0.82, "H#1–O#6": -0.82, "H#1–O#7": 0.82, "H#1–La#12": 0.69, "H#1–La#13": -0.67}, "direction_of_H#1's_move": "89° from the c axis", "isotopes_in_r²SCAN": [{"change": "D in place of H at H#1", "wavenumber_cm⁻¹": 774, "shift_cm⁻¹": -299.2, "ratio_of_H's_to_D's": 1.387}], "by_method_with_70_sites_and_one_k_point_cm⁻¹": {"r²SCAN": 1084, "HSE06": 1111, "PBEsol": 1060, "RPBE": 1057}, "methods'_range_as_%_of_their_mean": 5.0}, {"r²SCAN_wavenumber_cm⁻¹": 932, "degeneracy": 1, "lies": "69% above the host's phonon bands", "shares_of_its_kinetic_energy": {"H#1": 0.94}, "moves_for_a_longest_of_1": {"H#1": "0.86 0.51 0.05"}, "changes_of_bonds_with_those_moves": {"H#1–La#2": 0.38, "H#1–La#3": 0.39, "H#1–O#4": 0.44, "H#1–O#5": 0.43, "H#1–O#6": -0.54, "H#1–O#7": -0.54, "H#1–O#8": 1.0, "H#1–La#9": 0.78, "H#1–O#10": -0.95, "H#1–La#11": -0.88, "H#1–La#12": -0.42, "H#1–La#13": -0.43}, "direction_of_H#1's_move": "87° from the c axis", "isotopes_in_r²SCAN": [{"change": "D in place of H at H#1", "wavenumber_cm⁻¹": 687, "shift_cm⁻¹": -245.0, "ratio_of_H's_to_D's": 1.357}], "by_method_with_70_sites_and_one_k_point_cm⁻¹": {"r²SCAN": 930, "HSE06": 946, "PBEsol": 907, "RPBE": 911}, "methods'_range_as_%_of_their_mean": 4.2}, {"r²SCAN_wavenumber_cm⁻¹": 818, "degeneracy": 1, "lies": "48% above the host's phonon bands", "shares_of_its_kinetic_energy": {"H#1": 0.89, "O#5": 0.02, "O#4": 0.02}, "moves_for_a_longest_of_1": {"H#1": "-0.04 -0.04 1.00"}, "changes_of_bonds_with_those_moves": {"H#1–La#2": -0.54, "H#1–La#3": -0.56, "H#1–O#4": 0.42, "H#1–O#5": 0.45, "H#1–O#6": -0.3, "H#1–O#7": -0.32, "H#1–O#8": -0.28, "H#1–La#9": 0.62, "H#1–O#10": 0.43, "H#1–La#11": -0.46, "H#1–La#12": 0.59, "H#1–La#13": 0.61}, "direction_of_H#1's_move": "3° from the c axis", "isotopes_in_r²SCAN": [{"change": "D in place of H at H#1", "wavenumber_cm⁻¹": 621, "shift_cm⁻¹": -197.4, "ratio_of_H's_to_D's": 1.318}], "by_method_with_70_sites_and_one_k_point_cm⁻¹": {"r²SCAN": 806, "HSE06": 836, "PBEsol": 781, "RPBE": 781}, "methods'_range_as_%_of_their_mean": 7.0}, {"r²SCAN_wavenumber_cm⁻¹": 602, "degeneracy": 1, "lies": "9% above the host's phonon bands", "motion": "It's mostly a motion of other atoms, with under a tenth of its kinetic energy on H#1.", "shares_of_its_kinetic_energy": {"O#8": 0.32, "O#19": 0.19, "O#18": 0.17, "O#17": 0.09, "O#16": 0.08, "O#20": 0.07}, "moves_for_a_longest_of_1": {"H#1": "-0.32 -0.18 -0.14", "O#4": "0.04 -0.06 0.03", "O#5": "-0.02 0.06 0.02", "O#6": "-0.03 0.09 0.03", "O#7": "0.07 -0.08 0.03", "O#8": "-0.68 -0.40 0.61", "O#10": "0.08 0.05 -0.05", "O#14": "-0.04 -0.05 0.05", "O#16": "-0.33 0.18 -0.32", "O#17": "-0.01 -0.41 -0.32", "O#18": "0.01 0.57 0.44", "O#19": "0.53 -0.30 0.49", "O#20": "0.32 0.18 -0.31"}, "changes_of_bonds_with_those_moves": {"H#1–O#4": -0.17, "H#1–O#5": -0.17, "H#1–O#6": 0.33, "H#1–O#7": 0.33, "H#1–O#8": 0.58, "H#1–La#9": -0.36, "H#1–O#10": 0.39, "H#1–La#11": 0.38}}, {"r²SCAN_wavenumber_cm⁻¹": 560, "degeneracy": 1, "lies": "1% above the host's phonon bands, but so near them that the longest longitudinal optical waves, which the cell lacks, may reach it", "motion": "It's mostly a motion of other atoms, with under a tenth of its kinetic energy on H#1.", "shares_of_its_kinetic_energy": {"O#7": 0.1, "O#14": 0.09, "O#5": 0.09, "O#6": 0.09, "O#4": 0.07, "O#8": 0.06, "O#19": 0.06, "O#10": 0.04, "O#18": 0.03}, "moves_for_a_longest_of_1": {"H#1": "-0.05 -0.03 -0.56", "La#2": "0.04 -0.05 0.01", "La#3": "-0.03 0.05 0.01", "O#4": "0.20 -0.70 -0.31", "O#5": "-0.65 0.58 -0.31", "O#6": "0.09 0.89 0.11", "O#7": "0.91 -0.39 0.12", "O#8": "-0.58 -0.31 0.35", "La#9": "0.05 0.02 0.01", "O#10": "0.51 0.27 -0.29", "La#11": "-0.05 -0.02 0.01", "La#12": "-0.05 0.01 0.01", "O#14": "-0.85 -0.38 -0.04", "Zr#15": "0.15 0.06 0.01", "O#16": "-0.08 -0.16 0.09", "O#17": "-0.21 0.07 0.10", "O#18": "-0.12 -0.40 -0.38", "O#19": "-0.51 0.20 -0.50", "O#20": "-0.16 -0.05 0.09"}, "changes_of_bonds_with_those_moves": {"H#1–La#2": 0.22, "H#1–La#3": 0.23, "H#1–O#4": 0.52, "H#1–O#5": 0.64, "H#1–O#6": 1.1, "H#1–O#7": 1.19, "H#1–O#8": 0.78, "H#1–La#9": -0.46, "H#1–O#10": 0.51, "H#1–La#11": 0.3, "H#1–La#12": -0.33, "H#1–La#13": -0.33}}], "light_atoms_in_r²SCAN": [{"atom": "H#1", "neighbours_Å": {"La#2": 2.45, "La#3": 2.461, "O#4": 2.538, "O#5": 2.546, "O#6": 2.574, "O#7": 2.579, "O#8": 2.63, "La#9": 2.658, "O#10": 2.692, "La#11": 2.74, "La#12": 2.81, "La#13": 2.821}, "principal_axes": [{"axis": "-0.51 0.86 0.01", "force_constant_eV/Å²": 4.15, "own_wavenumber_cm⁻¹": 1058, "quartiles_cm⁻¹": [1070, 1070, 1070]}, {"axis": "0.86 0.51 0.04", "force_constant_eV/Å²": 3.05, "own_wavenumber_cm⁻¹": 907, "quartiles_cm⁻¹": [930, 930, 930]}, {"axis": "-0.03 -0.03 1.00", "force_constant_eV/Å²": 2.28, "own_wavenumber_cm⁻¹": 785, "quartiles_cm⁻¹": [820, 820, 820]}], "harmonic_zero_point_energy_saved_by_D_meV": 49}], "bonds_by_method_with_70_sites_and_one_k_point_Å": {"mean from H#1 to La#2 and La#3": {"r²SCAN": 2.479, "HSE06": 2.485, "PBEsol": 2.494, "RPBE": 2.486}}, "host_crystal": {"primitive_cell_Å": ["3.9352 0.0000 0.0000", "-1.9676 3.4080 0.0000", "0.0000 0.0000 6.1270"], "supercell_matrices": {"120 sites": [[2, 4, 0], [2, -2, 0], [-1, -2, -2]], "70 sites": [[2, -1, 0], [-1, -3, -1], [1, 3, -1]]}}, "run_times": ["r²SCAN relaxation, force constants and local modes, in VASP, in the small cell (71 atoms): 22,584 s on 16 vCPUs (AMD EPYC).", "r²SCAN relaxation, force constants and local modes, in VASP, in the main cell (121 atoms): 35,099 s on 16 vCPUs (AMD EPYC).", "r²SCAN relaxation and displacements, in VASP, in the small cell (71 atoms): 7,125 s on 16 vCPUs (AMD EPYC).", "HSE06 relaxation and displacements, in VASP, in the small cell (71 atoms): 7,848 s on 32 vCPUs (Intel Xeon).", "PBEsol relaxation and displacements, in VASP, in the small cell, begun again by direct minimisation as density mixing had failed (71 atoms): 4,954 s on 16 vCPUs (AMD EPYC).", "RPBE relaxation and displacements, in VASP, in the small cell (71 atoms): 3,107 s on 16 vCPUs (AMD EPYC).", "r²SCAN single point at another spin, in VASP, in the small cell (71 atoms): 803 s on 16 vCPUs (Intel Xeon)."]}